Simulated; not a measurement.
{"subject": "a clean grain boundary", "material": "RuAl (CsCl type)", "boundary": "Σ3 (22-1)/(001)[1-10] asymmetric tilt boundary", "method": "Plane-wave PAW DFT in our DFT code, at 0 K, without vibrations or spin–orbit coupling. The cell is a periodic bicrystal of 54 atoms, with two equivalent boundaries about 14 Å apart. r²SCAN relaxed its atoms (to 0.01 eV/Å, from a shaken start in place of the program's test for saddles) and its third vector, with the other two held at r²SCAN's bulk lattice. The boundary's energy is the bicrystal's excess over the perfect crystal, on the same k-points in the plane. The work of separation is the energy to part one boundary into two faces in the same repeat, so it has no plastic work and no larger reconstruction. The faces are as the cut leaves them, and may keep part of the boundary. r²SCAN relaxed the faces on a coarser mesh, and their energy is on the bicrystal's. The values in PBEsol and RPBE are single points on r²SCAN's structures, scaled evenly to each method's own bulk volume. The bicrystal's mesh has 120 k-points, a Gaussian smearing of 0.15 eV is extrapolated to none, and the smooth cutoff's middle is 450 eV in r²SCAN, 450 eV in PBEsol and 450 eV in RPBE. The search for lower electronic states was on for these energies.", "search": "Potentials only proposed the structures. 695 trials, many with annealing, varied the grains' slide and the boundary's number of atoms, in repeats of up to 2 coincidence cells, at the crystal's own composition. Most ran on the learned potential NEP89, and the learned potential PET-MAD ranked the best. The first two searches, which were independent, ended on the same energy. r²SCAN relaxed 5 candidates, and this is the lowest that ended soundly, or the simplest within 0.003 J/m² plus 0.7% of it. The cut is the weakest that the potential found among 30 flat and wavy ones.", "lab_check": "Our energies of conducting compounds' boundaries have no lab check, as we found no usable measurement.", "our_tests": "These are of samples from all our crystals. Of 62 boundaries searched again, about three times as long and from other seeds, 4 fell by 3 to 5% in energy and no other by over 1%. In 30, grains 1.7 times as thick changed the energy by 1.3% on average (at most 6.5%), and the excess volume by 0.03 Å (10% of its mean). Relaxing 13 again, with no symmetry and the program's own tolerances and test for saddles, left 12 within 0.5%, while one grain of the other transformed. On six, VASP's r²SCAN was within 3% of our DFT code's in the work of separation, and in the energy within 4%, or 0.003 J/m² for a twin of 0.02.", "doubts": ["Its work of separation is an upper bound, as a larger repeat or a further search may find a weaker cut."], "geometry": {"disorientation_deg": 60.0, "lower_grain's_directions": {"x": "[1-10]", "y": "[-1-1-4]"}, "r²SCAN_lattice_constants_A": [2.983, 2.983, 2.983], "in_series": ["the misorientation of the (111) twin, on other planes through [1-10], at 54.7° (the plane's inclination to (111))"]}, "boundary_energy_J_m2": {"r²SCAN": 1.312, "PBEsol": 1.281, "RPBE": 1.156}, "work_of_separation_J_m2": {"r²SCAN": 3.54, "PBEsol": 3.83, "RPBE": 3.08}, "agreement": "The methods agree on the sign of the boundary's energy, and span 12% of r²SCAN's value. The methods agree on the sign of the work of separation, and span 21% of r²SCAN's value.", "r²SCAN_form": {"about": "A bond joins unlike atoms within 3.23 Å, so any between like atoms go uncounted. An atom is disturbed if its nearest shells, of twelve or more atoms, lie, as a root mean square, over a tenth of the shortest bond from their places in either grain. A hole's radius is the distance from its middle to the nearest nucleus. Counts are for one boundary.", "excess_volume_A3_per_A2": 0.32, "repeat_in_coincidence_cells": 1, "repeat's_area_A2": 26.7, "the_boundary's_plane_is": "no mirror or glide plane", "disturbed_atoms_per_nm2": 37.5, "net_bonds_missing_per_nm2": 15.0, "bonds_cut_in_separation_per_nm2": 33.7, "shortest_distances_A": {"bicrystal": {"Al–Al": 2.72, "Al–Ru": 2.47, "Ru–Ru": 2.33}, "bulk": {"Al–Al": 2.98, "Al–Ru": 2.58, "Ru–Ru": 2.98}}, "roomiest_hole's_radius_A": {"bicrystal": 2.09, "bulk": 1.67}}, "r²SCAN_sites": {"about": "The 12 most disturbed of the boundary's unlike sites, and then the bulk's.", "columns": ["element", "height_over_the_boundary_A", "in_each_repeat", "bonds", "shortest_bond_A", "mean_bond_A", "voronoi_volume_A3", "bader_charge_e"], "rows": [["Ru", -0.19, 1, 8, 2.59, 2.69, 14.2, -1.92], ["Ru", 0.09, 1, 6, 2.54, 2.68, 13.7, -1.28], ["Al", -0.9, 1, 6, 2.5, 2.55, 15.0, 1.92], ["Al", 1.39, 1, 7, 2.53, 2.66, 15.4, 1.95], ["Ru", -1.31, 1, 7, 2.55, 2.63, 13.7, -1.86], ["Al", -1.8, 1, 9, 2.56, 2.66, 14.3, 2.03], ["Al", 1.6, 1, 7, 2.47, 2.59, 13.6, 1.95], ["Al", 1.54, 1, 7, 2.51, 2.55, 14.5, 2.07], ["Ru", 2.99, 1, 8, 2.47, 2.58, 13.4, -2.41], ["Ru", -2.31, 1, 7, 2.52, 2.57, 13.4, -1.92], ["Ru", 2.89, 1, 8, 2.51, 2.59, 13.2, -2.11], ["Ru", 2.94, 1, 8, 2.5, 2.56, 13.1, -2.36], ["Ru", "bulk", null, 8, 2.58, 2.58, 13.3, -2.12], ["Al", "bulk", null, 8, 2.58, 2.58, 13.3, 2.12]]}, "r²SCAN_other_forms": [{"repeat_in_coincidence_cells": 2, "boundary_energy_J_m2": 1.373, "excess_volume_A3_per_A2": 0.2}, {"repeat_in_coincidence_cells": 2, "boundary_energy_J_m2": 1.413, "excess_volume_A3_per_A2": 0.15}], "r²SCAN_structure": {"about": "The relaxed bicrystal, in Cartesian Å. One boundary lies at z = 13.74, and the other at about -2.", "cell": [[4.219, 0.0, 0.0], [-2.109, 6.328, 0.0], [2.109, -2.571, 27.488]], "atoms": ["Ru 1.05 0.34 0.45", "Al 3.16 1.70 1.01", "Ru 1.05 3.17 1.43", "Al -1.05 4.57 1.99", "Ru 1.05 5.97 2.44", "Al 1.05 1.06 2.97", "Ru 3.16 2.46 3.45", "Al 1.05 3.86 3.94", "Ru -1.05 5.27 4.46", "Al 3.16 0.35 4.94", "Ru 1.05 1.76 5.45", "Al 3.16 3.16 5.94", "Ru 1.05 4.57 6.43", "Al 1.05 -0.35 6.95", "Ru 3.16 1.05 7.42", "Al 1.05 2.46 7.94", "Ru 3.16 3.86 8.43", "Al 1.05 5.27 8.91", "Ru 1.05 0.36 9.44", "Al 3.16 1.76 9.89", "Ru 1.05 3.16 10.45", "Al 3.16 4.63 10.87", "Ru 3.16 -0.34 11.43", "Al 1.05 1.02 11.95", "Ru 3.16 2.53 12.43", "Al 1.05 3.89 12.84", "Ru 1.05 -1.10 13.56", "Ru 3.16 0.67 13.83", "Al 3.16 3.01 15.14", "Al 1.05 0.85 15.28", "Al 3.16 -1.37 15.35", "Ru 3.16 0.86 16.64", "Ru 5.27 -1.31 16.68", "Ru 1.05 2.92 16.73", "Al 1.05 0.79 18.19", "Al 3.16 -1.26 18.20", "Al 3.16 2.94 18.21", "Ru 3.16 0.83 19.68", "Ru 5.27 -1.29 19.68", "Ru 1.05 2.93 19.69", "Al 1.05 0.82 21.16", "Al 3.16 -1.31 21.17", "Al 3.16 2.96 21.18", "Ru 3.16 0.84 22.64", "Ru 5.27 -1.26 22.68", "Ru 1.05 2.89 22.73", "Al 3.16 -1.20 24.02", "Al 3.16 2.91 24.09", "Al 1.05 0.74 24.23", "Ru 1.05 3.09 25.54", "Ru 5.27 -1.47 25.81", "Al 3.16 -0.14 26.53", "Ru 1.05 1.23 26.94", "Al 3.16 2.74 27.42"]}, "notes_on_the_results": {"doubts": ["In r²SCAN and RPBE the cleaved cell is spin-polarised."]}, "run_times": ["search for the boundary's low forms, on the learned potential NEP89 (in LAMMPS) and the learned potential PET-MAD, 2 runs: 361 to 477 s each on 16 vCPUs (AMD EPYC).", "r²SCAN relaxation of the bulk, in our DFT code (2 atoms): 21 s on 16 vCPUs (AMD EPYC).", "r²SCAN relaxation of one form of the boundary, with single points of it and of the perfect crystal, in our DFT code, 5 runs (54 to 112 atoms): 101 to 285 s each on 16 vCPUs (AMD EPYC).", "r²SCAN single points of the bicrystal and the perfect crystal, in our DFT code (54 atoms): 1,021 s on 16 vCPUs (AMD EPYC).", "search for the weakest cut, on the learned potential PET-MAD (54 atoms): 52 s on 16 vCPUs (AMD EPYC).", "r²SCAN relaxation and single point of the cleaved cell, in our DFT code (54 atoms): 957 s on 16 vCPUs (AMD EPYC).", "PBEsol relaxation of the bulk, in our DFT code (2 atoms): 11 s on 16 vCPUs (AMD EPYC).", "PBEsol single points of the bicrystal and the perfect crystal, in our DFT code (54 atoms): 463 s on 16 vCPUs (AMD EPYC).", "PBEsol single point of the cleaved cell, in our DFT code (54 atoms): 131 s on 16 vCPUs (AMD EPYC).", "RPBE relaxation of the bulk, in our DFT code (2 atoms): 16 s on 16 vCPUs (AMD EPYC).", "RPBE single points of the bicrystal and the perfect crystal, in our DFT code (54 atoms): 523 s on 16 vCPUs (AMD EPYC).", "RPBE single point of the cleaved cell, in our DFT code (54 atoms): 129 s on 16 vCPUs (AMD EPYC).", "r²SCAN single points of the bicrystal and the perfect crystal, in our DFT code, 2 runs (112 atoms): 603 to 679 s each on 32 vCPUs (AMD EPYC)."]}